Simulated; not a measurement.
{"material": "P-3m1 La₂O₃(0001) on Pmc2₁ ScAlN₂(010) [wurtzite (10-10)]", "family": "junctions of semiconductors and insulators", "design": {"substrate": "ScAlN2", "film": "La2O3", "fit": 1}, "method": "One abrupt interface between two stoichiometric slabs in vacuum, at 0 K, with the film strained to the substrate. Indices are on the axes of each space group's standard setting. Each crystal was relaxed beforehand in r²SCAN+rVV10 in VASP. The learned potential PET-MAD ranked its faces and endings, and with D3 chose the arrangement, and but for magnetic metals and some other magnets set the film's thinning and inner displacements and each slab's far face, which DFT holds as they are. r²SCAN+rVV10 in our DFT code (PAW, 480 eV, dipole correction) relaxed up to 6 Å on each side of the interface, and the same atoms of each slab alone, for up to three pairs of endings. The values are those of the pair with the highest work of separation less the cost of its two cuts, which is the potential's less what the bare slabs gain in DFT. Band edges are those of the unstrained bulk crystals in HSE06, plus any spin–orbit shift from r²SCAN in VASP, lined up by the atoms' potentials in each slab's middle, and followed to the interface along any field there.", "check_against_measurements": {"summary": "The valence offsets were compared with published measurements on 103 pairs, whatever face was measured, and the conduction offsets on 40, many of them derived from measured gaps. They were 0.91 and 0.93 eV off (root mean square). Half of the valence offsets were within 0.38 eV, but 19 missed by over 1 eV, and the worst by 3.9 eV. Sorted afterwards, those with a face that is said to be made neutral by a partly filled plane, or with a warning of a field, did no better than predicting no change, and those with a gap of over 6 eV were about 1.2 eV off. The work and the dipole are unchecked. About a fifth of the library was added after this comparison: most of its magnets, ordered alloys and semimetals, every crystal of over 24 atoms, and those with Pr, Nd or a noble gas.", "properties": {"valence offset": {"bar": "missed, with a mean error in a change of 0.92 eV, against a bar of 0.35 and 1.76 for predicting no change", "least_change_taken_as_resolved": "0.95 eV"}, "conduction offset": {"bar": "missed, with a mean error in a change of 0.70 eV, against a bar of 0.35 and 1.42 for predicting no change", "least_change_taken_as_resolved": "0.95 eV"}}}, "warnings": ["Under this face, ScAlN₂'s ordered cell has planes with unlike shares of Sc and Al, where a random alloy's are alike. So its bare levels and the values belong to this ordering and ending, and needn't be the alloy's.", "ScAlN₂ is a small ordered cell, which stands for a crystal whose mixed atoms are usually disordered. Its gap and band edges may differ from a random one's by a few tenths of an eV.", "Nothing tests how far the two crystals would react in time, or whether this interface could be grown. Other faces, endings or oxygen contents can give very different values."], "caution": "Some of these results are doubtful; see the notes after them.", "substrate": {"formula": "ScAlN2", "space_group": "Pmc2_1", "lattice_lengths_A": [3.322, 5.916, 4.934], "face": "(010)", "cells_in_the_ending": 1, "outer_planes_before_relaxing": "ScN, AlN at 1.0 Å, AlN at 2.8 Å", "on_the_relaxed_bare_face": "each element's outermost atom lies at a depth of 0.0 Å for Sc, 0.0 Å for N and 0.9 Å for Al", "hse06_gap_eV": 4.21, "r2scan_rvv10_gap_without_spin_orbit_coupling_eV": 3.37, "spin_orbit_coupling_included": false, "bare_ionisation_energy_eV": 4.51, "bare_electron_affinity_eV": 0.3}, "film": {"formula": "La2O3", "space_group": "P-3m1", "lattice_lengths_A": [3.924, 3.924, 6.077], "face": "(0001)", "cells_in_the_ending": 1, "outer_planes_before_relaxing": "O, La at 0.7 Å, O at 2.1 Å", "on_the_relaxed_bare_face": "each element's outermost atom lies at a depth of 0.0 Å for O and 0.6 Å for La", "note": "The lattice lengths are the unstrained crystal's, and the bare levels the strained film's.", "hse06_gap_eV": 5.27, "r2scan_rvv10_gap_without_spin_orbit_coupling_eV": 4.18, "spin_orbit_coupling_included": true, "bare_ionisation_energy_eV": 6.46, "bare_electron_affinity_eV": 1.18}, "fit": "5 cells of La₂O₃(0001) on 4 of ScAlN₂(010), with [1-100] along [100], in 65.6 Å² and 203 atoms; the film is strained by +0.6% and −2.3% in the plane and +1.3% along its normal", "values": {"valence_offset_eV": -1.63, "conduction_offset_eV": -0.56, "work_of_separation_J_per_m2": 1.68, "shortest_distance_across_A": 2.01, "interface_dipole_eV": 0.32, "alignment": "staggered (type II), with the lower conduction edge in La₂O₃ and the higher valence edge in ScAlN₂"}, "standard_errors": {}, "definitions": {"valence_offset_eV": "The film's valence edge less the substrate's.", "conduction_offset_eV": "The film's conduction edge less the substrate's.", "work_of_separation_J_per_m2": "The energy to part the interface into two relaxed slabs, with the film still strained.", "shortest_distance_across_A": "The shortest distance between an atom of the substrate and one of the film.", "interface_dipole_eV": "How far joining raises the film's levels against the substrate's, from where a common vacuum level puts them."}, "search": ["the learned potential PET-MAD, with D3's dispersion, relaxed 32 placings, and has a work of separation of 1.91 J/m² for this one", "ScAlN₂ ends, before relaxing and in one cell of its face, in ScN, AlN at 1.0 Å, AlN at 2.8 Å", "La₂O₃ ends, before relaxing and in one cell of its face, in O, La at 0.7 Å, O at 2.1 Å", "ScAlN₂'s indices are on its ordered cell's axes, and its (010) is the (10-10) face of its parent wurtzite"], "other_endings": [], "bonding": "shortest distance across 2.01 Å (O–Sc, the film's atom first); contacts within 1.17 times their covalent radii and 0.7 Å of both atoms' shortest: O–Sc 6.1 per nm² at 2.01–2.07 Å, La–N 6.1 per nm² at 2.62–2.88 Å, La–Al 4.6 per nm² at 3.23–3.76 Å", "structure": {"cell_A": [[-6.643, 0.0, 0.0], [-3.322, -9.868, 0.0], [0.0, 0.0, 53.76]], "symbols": "Sc N Al N N Al N Sc Sc N Al N N Al N Sc Sc N Al N N Al N Sc Sc N Al N N Al N Sc Sc N Al N N Al N Sc Sc N Al N N Al N Sc Sc N Al N N Al N Sc Sc N Al N N Al N Sc Sc N Al N N Al N Sc Sc N Al N N Al N Sc Sc N Al N N Al N Sc Sc N Al N N Al N Sc Sc N Al N N Al N Sc Sc N Al N N Al N Sc Sc N Al N N Al N Sc Sc N Al N N Al N Sc O La O La O O La O La O O La O La O O La O La O O La O La O O La O La O O La O La O O La O La O O La O La O O La O La O O La O La O O La O La O O La O La O O La O La O O La O La O", "substrate_atoms": 128, "positions_from_the_learned_potential_A": [[-6.65, -4.96, 6.69], [-6.65, -2.07, 6.72], [-4.99, -2.5, 7.55], [-4.99, -4.42, 7.7], [-4.99, -1.96, 9.37], [-4.99, -0.09, 9.49], [-6.65, -4.63, 10.39], [-6.65, -2.46, 10.44], [-6.64, -4.93, 12.51], [-6.64, -2.16, 12.56], [-4.98, -2.56, 13.49], [-4.98, -4.44, 13.6], [-4.98, -1.97, 15.26], [-4.98, -0.09, 15.38], [-6.64, -4.63, 16.3], [-6.64, -2.46, 16.35], [-6.64, -4.93, 18.43], [-6.64, -2.16, 18.47], [-4.98, -2.56, 19.4], [-4.98, -4.44, 19.52], [-4.98, -1.97, 21.17], [-4.98, -0.09, 21.29], [-6.64, -4.63, 22.22], [-6.64, -2.46, 22.27], [-6.64, -4.92, 24.34], [-6.65, -2.15, 24.38], [-4.98, -2.55, 25.3], [-4.97, -4.43, 25.42], [-5.0, -2.0, 27.08], [-4.98, -0.11, 27.19], [-6.68, -4.72, 28.06], [-6.67, -2.6, 28.15], [-3.33, -4.96, 6.69], [-3.33, -2.07, 6.72], [-1.67, -2.5, 7.55], [-1.67, -4.42, 7.7], [-1.67, -1.96, 9.37], [-1.67, -0.09, 9.49], [-3.33, -4.63, 10.39], [-3.33, -2.46, 10.44], [-3.32, -4.93, 12.51], [-3.32, -2.16, 12.56], [-1.66, -2.56, 13.49], [-1.66, -4.44, 13.6], [-1.66, -1.97, 15.26], [-1.66, -0.09, 15.38], [-3.32, -4.63, 16.3], [-3.32, -2.46, 16.35], [-3.32, -4.93, 18.43], [-3.32, -2.16, 18.47], [-1.66, -2.56, 19.4], [-1.66, -4.44, 19.52], [-1.66, -1.97, 21.17], [-1.66, -0.09, 21.29], [-3.32, -4.63, 22.22], [-3.32, -2.46, 22.27], [-3.33, -4.93, 24.32], [-3.32, -2.14, 24.38], [-1.67, -2.52, 25.32], [-1.67, -4.39, 25.37], [-1.68, -1.95, 27.12], [-1.67, -0.05, 27.28], [-3.27, -4.58, 28.15], [-3.36, -2.47, 28.18], [-3.33, -0.03, 6.69], [-6.65, -7.01, 6.72], [-4.99, -7.44, 7.55], [-4.99, -9.36, 7.7], [-4.99, -6.9, 9.37], [-4.99, -5.02, 9.49], [-6.65, -9.56, 10.39], [-6.65, -7.4, 10.44], [-6.64, -9.86, 12.51], [-6.64, -7.09, 12.56], [-4.98, -7.49, 13.49], [-4.98, -9.37, 13.6], [-4.98, -6.9, 15.26], [-4.98, -5.03, 15.38], [-6.64, -9.56, 16.3], [-6.64, -7.4, 16.35], [-6.64, -9.86, 18.43], [-6.64, -7.09, 18.47], [-4.98, -7.49, 19.4], [-4.98, -9.37, 19.52], [-4.98, -6.9, 21.17], [-4.98, -5.03, 21.29], [-6.64, -9.56, 22.22], [-6.64, -7.4, 22.27], [-6.63, -9.85, 24.34], [-6.64, -7.11, 24.37], [-4.97, -7.49, 25.29], [-4.97, -9.37, 25.47], [-4.94, -6.86, 27.04], [-4.94, -4.99, 27.22], [-6.7, -9.42, 28.15], [-6.63, -7.25, 28.04], [-6.65, -0.03, 6.69], [-3.33, -7.01, 6.72], [-8.31, -7.44, 7.55], [-8.31, -9.36, 7.7], [-8.31, -6.9, 9.37], [-8.31, -5.02, 9.49], [-3.33, -9.56, 10.39], [-3.33, -7.4, 10.44], [-3.32, -9.86, 12.51], [-3.32, -7.09, 12.56], [-8.3, -7.49, 13.49], [-8.3, -9.37, 13.6], [-8.3, -6.9, 15.26], [-8.3, -5.03, 15.38], [-3.32, -9.56, 16.3], [-3.32, -7.4, 16.35], [-3.32, -9.86, 18.43], [-3.32, -7.09, 18.47], [-8.3, -7.49, 19.4], [-8.3, -9.37, 19.52], [-8.3, -6.9, 21.17], [-8.3, -5.03, 21.29], [-3.32, -9.56, 22.22], [-3.32, -7.4, 22.27], [-0.01, -0.0, 24.33], [-3.32, -7.11, 24.35], [-8.31, -7.51, 25.26], [-8.31, -9.39, 25.41], [-8.33, -6.88, 26.99], [-1.7, -5.0, 27.12], [-3.26, -9.58, 28.25], [-3.3, -7.43, 28.06], [-8.34, -8.8, 47.07], [-3.94, -0.91, 46.42], [-6.08, -8.8, 44.87], [-8.26, -8.8, 43.36], [-3.86, -0.91, 42.67], [-8.25, -8.8, 40.9], [-3.85, -0.9, 40.23], [-6.05, -8.8, 38.72], [-8.24, -8.8, 37.2], [-3.85, -0.91, 36.53], [-8.17, -8.82, 34.78], [-3.72, -0.83, 34.05], [-5.76, -8.92, 32.33], [-8.11, -9.14, 30.29], [-3.72, -1.69, 30.06], [-1.69, -0.91, 47.07], [-7.26, -2.88, 46.42], [-6.08, -0.9, 44.87], [-1.62, -0.91, 43.36], [-7.18, -2.88, 42.67], [-1.61, -0.91, 40.9], [-7.17, -2.88, 40.23], [-6.05, -0.91, 38.72], [-1.6, -0.91, 37.2], [-7.17, -2.88, 36.53], [-1.54, -0.9, 34.84], [-7.28, -2.88, 34.06], [-5.98, -0.66, 32.13], [-1.6, -0.91, 30.96], [-7.04, -2.74, 30.18], [-1.69, -4.85, 47.07], [-7.26, -6.83, 46.42], [-6.08, -4.85, 44.87], [-8.26, -4.85, 43.36], [-7.18, -6.83, 42.67], [-8.25, -4.85, 40.9], [-7.17, -6.83, 40.23], [-6.05, -4.86, 38.72], [-8.24, -4.85, 37.2], [-7.17, -6.83, 36.53], [-8.25, -4.83, 34.78], [-7.26, -6.82, 34.02], [-6.4, -5.01, 32.26], [-8.19, -5.07, 30.41], [-6.83, -7.1, 30.08], [-5.02, -2.88, 47.07], [-3.94, -4.85, 46.42], [-2.76, -2.88, 44.87], [-4.94, -2.88, 43.36], [-3.86, -4.85, 42.67], [-4.93, -2.88, 40.9], [-3.85, -4.85, 40.23], [-2.72, -2.88, 38.72], [-4.92, -2.88, 37.2], [-3.85, -4.85, 36.53], [-4.93, -2.86, 34.31], [-3.78, -4.99, 34.05], [-2.45, -2.27, 32.58], [-5.0, -2.94, 31.46], [-3.61, -4.74, 31.51], [-5.02, -6.83, 47.07], [-3.94, -8.8, 46.42], [-2.76, -6.82, 44.87], [-4.94, -6.83, 43.36], [-3.86, -8.8, 42.67], [-4.93, -6.83, 40.9], [-3.85, -8.8, 40.23], [-2.72, -6.83, 38.72], [-4.92, -6.83, 37.2], [-3.85, -8.8, 36.53], [-5.0, -6.84, 34.7], [-3.76, -8.8, 34.07], [-2.79, -6.95, 32.97], [-4.83, -6.74, 31.3], [-2.98, -7.25, 30.04]], "relaxed_positions_A": [[-6.65, -4.96, 6.69], [-6.65, -2.07, 6.72], [-4.99, -2.5, 7.55], [-4.99, -4.42, 7.7], [-4.99, -1.96, 9.37], [-4.99, -0.09, 9.49], [-6.65, -4.63, 10.39], [-6.65, -2.46, 10.44], [-6.64, -4.93, 12.51], [-6.64, -2.16, 12.56], [-4.98, -2.56, 13.49], [-4.98, -4.44, 13.6], [-4.98, -1.97, 15.26], [-4.98, -0.09, 15.38], [-6.64, -4.63, 16.3], [-6.64, -2.46, 16.35], [-6.64, -4.93, 18.43], [-6.64, -2.16, 18.47], [-4.98, -2.56, 19.4], [-4.98, -4.44, 19.52], [-4.98, -1.97, 21.17], [-4.98, -0.09, 21.29], [-6.64, -4.63, 22.22], [-6.64, -2.46, 22.27], [-6.63, -4.93, 24.34], [-6.64, -2.15, 24.39], [-4.97, -2.56, 25.3], [-4.97, -4.44, 25.42], [-4.99, -2.01, 27.09], [-4.97, -0.12, 27.2], [-6.68, -4.71, 28.06], [-6.67, -2.6, 28.16], [-3.33, -4.96, 6.69], [-3.33, -2.07, 6.72], [-1.67, -2.5, 7.55], [-1.67, -4.42, 7.7], [-1.67, -1.96, 9.37], [-1.67, -0.09, 9.49], [-3.33, -4.63, 10.39], [-3.33, -2.46, 10.44], [-3.32, -4.93, 12.51], [-3.32, -2.16, 12.56], [-1.66, -2.56, 13.49], [-1.66, -4.44, 13.6], [-1.66, -1.97, 15.26], [-1.66, -0.09, 15.38], [-3.32, -4.63, 16.3], [-3.32, -2.46, 16.35], [-3.32, -4.93, 18.43], [-3.32, -2.16, 18.47], [-1.66, -2.56, 19.4], [-1.66, -4.44, 19.52], [-1.66, -1.97, 21.17], [-1.66, -0.09, 21.29], [-3.32, -4.63, 22.22], [-3.32, -2.46, 22.27], [-3.32, -4.94, 24.32], [-3.32, -2.13, 24.38], [-1.66, -2.53, 25.32], [-1.66, -4.41, 25.38], [-1.67, -1.96, 27.13], [-1.66, -0.07, 27.28], [-3.26, -4.58, 28.15], [-3.35, -2.47, 28.19], [-3.33, -0.03, 6.69], [-6.65, -7.01, 6.72], [-4.99, -7.44, 7.55], [-4.99, -9.36, 7.7], [-4.99, -6.9, 9.37], [-4.99, -5.02, 9.49], [-6.65, -9.56, 10.39], [-6.65, -7.4, 10.44], [-6.64, -9.86, 12.51], [-6.64, -7.09, 12.56], [-4.98, -7.49, 13.49], [-4.98, -9.37, 13.6], [-4.98, -6.9, 15.26], [-4.98, -5.03, 15.38], [-6.64, -9.56, 16.3], [-6.64, -7.4, 16.35], [-6.64, -9.86, 18.43], [-6.64, -7.09, 18.47], [-4.98, -7.49, 19.4], [-4.98, -9.37, 19.52], [-4.98, -6.9, 21.17], [-4.98, -5.03, 21.29], [-6.64, -9.56, 22.22], [-6.64, -7.4, 22.27], [-6.63, -9.86, 24.35], [-6.63, -7.1, 24.38], [-4.97, -7.5, 25.29], [-4.96, -9.38, 25.47], [-4.93, -6.87, 27.04], [-4.93, -4.99, 27.23], [-6.68, -9.43, 28.16], [-6.63, -7.26, 28.06], [-6.65, -0.03, 6.69], [-3.33, -7.01, 6.72], [-8.31, -7.44, 7.55], [-8.31, -9.36, 7.7], [-8.31, -6.9, 9.37], [-8.31, -5.02, 9.49], [-3.33, -9.56, 10.39], [-3.33, -7.4, 10.44], [-3.32, -9.86, 12.51], [-3.32, -7.09, 12.56], [-8.3, -7.49, 13.49], [-8.3, -9.37, 13.6], [-8.3, -6.9, 15.26], [-8.3, -5.03, 15.38], [-3.32, -9.56, 16.3], [-3.32, -7.4, 16.35], [-3.32, -9.86, 18.43], [-3.32, -7.09, 18.47], [-8.3, -7.49, 19.4], [-8.3, -9.37, 19.52], [-8.3, -6.9, 21.17], [-8.3, -5.03, 21.29], [-3.32, -9.56, 22.22], [-3.32, -7.4, 22.27], [-0.0, -0.0, 24.34], [-3.31, -7.1, 24.36], [-8.3, -7.52, 25.27], [-8.3, -9.39, 25.43], [-8.33, -6.89, 27.01], [-1.69, -5.01, 27.13], [-3.26, -9.6, 28.25], [-3.3, -7.45, 28.07], [-8.34, -8.8, 47.1], [-3.94, -0.91, 46.45], [-6.08, -8.8, 44.9], [-8.26, -8.8, 43.39], [-3.86, -0.91, 42.7], [-8.25, -8.8, 40.94], [-3.85, -0.91, 40.27], [-6.05, -8.8, 38.75], [-8.24, -8.8, 37.23], [-3.85, -0.91, 36.56], [-8.18, -8.82, 34.82], [-3.73, -0.82, 34.06], [-5.79, -8.93, 32.38], [-8.14, -9.14, 30.31], [-3.76, -1.69, 30.06], [-1.7, -0.91, 47.1], [-7.26, -2.88, 46.45], [-6.08, -0.9, 44.9], [-1.62, -0.91, 43.39], [-7.18, -2.88, 42.7], [-1.61, -0.91, 40.94], [-7.18, -2.88, 40.27], [-6.05, -0.91, 38.75], [-1.6, -0.91, 37.23], [-7.17, -2.88, 36.56], [-1.54, -0.9, 34.87], [-7.28, -2.88, 34.08], [-6.0, -0.65, 32.16], [-1.61, -0.89, 30.94], [-7.08, -2.74, 30.18], [-1.7, -4.85, 47.1], [-7.26, -6.83, 46.45], [-6.08, -4.85, 44.9], [-8.26, -4.86, 43.39], [-7.18, -6.83, 42.7], [-8.25, -4.85, 40.94], [-7.18, -6.83, 40.27], [-6.05, -4.86, 38.75], [-8.24, -4.85, 37.23], [-7.17, -6.83, 36.56], [-8.25, -4.83, 34.81], [-7.26, -6.82, 34.04], [-6.43, -4.99, 32.29], [-8.21, -5.07, 30.43], [-6.85, -7.1, 30.11], [-5.02, -2.88, 47.1], [-3.94, -4.85, 46.45], [-2.76, -2.88, 44.9], [-4.94, -2.88, 43.39], [-3.86, -4.85, 42.7], [-4.93, -2.88, 40.94], [-3.85, -4.85, 40.27], [-2.72, -2.88, 38.75], [-4.92, -2.88, 37.23], [-3.85, -4.85, 36.56], [-4.94, -2.87, 34.34], [-3.77, -4.97, 34.07], [-2.46, -2.26, 32.58], [-5.01, -2.93, 31.46], [-3.64, -4.74, 31.53], [-5.02, -6.83, 47.1], [-3.94, -8.8, 46.45], [-2.76, -6.83, 44.9], [-4.94, -6.83, 43.39], [-3.86, -8.8, 42.7], [-4.93, -6.83, 40.94], [-3.85, -8.8, 40.27], [-2.72, -6.83, 38.75], [-4.92, -6.83, 37.23], [-3.85, -8.8, 36.56], [-4.98, -6.83, 34.71], [-3.76, -8.8, 34.08], [-2.75, -6.96, 32.98], [-4.86, -6.74, 31.35], [-3.04, -7.27, 30.06]], "largest_force_eV_per_A": 0.018}, "notes_on_the_results": {"warnings": ["The joined cell has rearranged, moving an atom of O in La₂O₃ by 1.8 Å, and another search could end elsewhere."]}, "run_times": ["structure search with the learned potential PET-MAD and D3 (203 atoms): 460 s on 16 vCPUs (AMD EPYC).", "r²SCAN+rVV10 potentials and edges of a bulk crystal in our DFT code, 2 runs (5 to 8 atoms): 4 to 6 s each on 16 vCPUs (AMD EPYC).", "HSE06 band edges of a bulk crystal in our DFT code, 2 runs (5 to 8 atoms): 5 to 7 s each on 16 vCPUs (AMD EPYC).", "r²SCAN+rVV10 relaxation of a slab in our DFT code, 3 runs (75 to 203 atoms): 101 to 830 s each on 16 vCPUs (AMD EPYC).", "r²SCAN+rVV10 single point of a slab in our DFT code, 3 runs (75 to 203 atoms): 58 to 207 s each on 16 vCPUs (Intel Xeon)."]}